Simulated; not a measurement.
{"formula": "Y3Pt2CuIn3", "space_group": "P-62m", "property": "orbital make-up of the electronic states", "method": {"name": "r²SCAN, with Löwdin's projections of the states", "program": "our DFT code", "known_error": "In our tests on 61 crystals, our DFT code and VASP agreed within 0.05 eV on a centre and 1 point on a share nine times in ten, but another choice of orbitals often changes a share by 10 to 60% of itself, and typically moves a centre by 0.1 eV, or by 0.3 for an early metal's d and 0.7 for a metal's p."}, "notes": ["Our DFT code projects the states on free atoms' orbitals, made orthogonal by Löwdin's method, and our own script averages over energy, so counts and shares are approximate.", "A shell's centre is the mean energy of the middle 80% of its filled states, over all its element's atoms, and its marks are the means around their 10% and 90% points. Its count includes its share of the bonds, so a formally empty shell has one too.", "Energies are from the Fermi level, and states are counted down to −12 eV, or −17 for Y 4d, In 5s and In 5p. A shell may have gaps between its marks, so its centre is a mean and needn't be a level. Weight in a distant band can pull a mark far out, and the centre too.", "Densities of states are of both spins, and are converged to about 5%, except beside narrow peaks and in dips. Those at the Fermi level are averaged over about 0.1 eV, so beside a steep edge they take in its tail.", "The rest of the states lies in shells that aren't named, such as most elements' outer s, or in no orbital, as between the atoms. Most metals' empty p shells aren't projected on, so their neighbours' counts and shares take in part of that weight.", "The d shell of Y is wide enough to take in part of the neighbours' states, so its weight in the filled states and at the Fermi level can be too high.", "These states are calculated without spin–orbit coupling, which would split In 5p and Pt 5d."], "values": {"filled_shells": {"Y 4d": {"electrons_per_atom": 2.1, "centre_eV": -2.52, "lower_mark_eV": -5.6, "upper_mark_eV": -0.3}, "Pt 5d": {"electrons_per_atom": 9.0, "centre_eV": -3.36, "lower_mark_eV": -4.2, "upper_mark_eV": -2.3}, "Cu 3d": {"electrons_per_atom": 9.7, "centre_eV": -3.35, "lower_mark_eV": -3.9, "upper_mark_eV": -2.8}, "In 5s": {"electrons_per_atom": 1.2, "centre_eV": -5.88, "lower_mark_eV": -8.2, "upper_mark_eV": -1.9}, "In 5p": {"electrons_per_atom": 2.4, "centre_eV": -2.61, "lower_mark_eV": -5.9, "upper_mark_eV": -0.4}}, "states_at_the_fermi_level_per_eV_per_atom": 0.57, "mean_states_per_eV_per_atom_in_ranges_from_the_fermi_level": {"−1.5 to 0 eV": 0.52, "−0.3 to 0 eV": 0.62, "0 to 0.3 eV": 0.4, "0 to 1.5 eV": 0.37}, "shares_at_the_fermi_level_percent": {"Y 4d": 47, "In 5p": 31, "Pt 5d": 7, "In 5s": 2, "Cu 3d": 1, "the rest": 12}, "states_at_the_fermi_level_per_eV_per_atom_of_its_element": {"Y 4d": 0.81, "Pt 5d": 0.18, "Cu 3d": 0.063, "In 5s": 0.031, "In 5p": 0.52}}, "structure": {"cell": {"a": 7.653, "c": 3.777}, "sites": [["Y", "3f", 0.4127, 0, 0], ["Pt", "2d", "1/3", "2/3", 0.5], ["Cu", "1a", 0, 0, 0], ["In", "3g", 0.7492, 0, 0.5]], "relaxed_in": "r²SCAN", "starting_structure": "a guess, made by putting other elements into another crystal's structure, and relaxing or resizing it with learned potentials"}, "ground_state": {"method": "r²SCAN", "program": "our DFT code", "energy_above_hull_meV_per_atom": 0, "magnetic_order": "none"}, "notes_on_the_results": {"notes": ["Within 1.5 eV of the Fermi level the density of states, per eV and atom and averaged over about 0.1 eV, is highest (0.66) at −0.85 eV. It stays above half of that from −1.58 to +0.23 eV, which reaches beyond those 1.5 eV. Within 1.5 eV of the Fermi level it is lowest (0.24) at +0.75 eV."]}, "run_times": {"this_property": ["Our DFT code, r²SCAN single point with density of states (9 atoms, 360 k-points, 1,700-point k-mesh for the density of states): 27 s on 16 vCPUs (AMD EPYC)."]}}